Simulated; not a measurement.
{"formula": "La2(SeO4)3", "space_group": "R-3c", "property": "dielectric response", "method": {"name": "r²SCAN perturbation theory, at 0 K", "program": "dft", "known_error": "In our tests against measurements, in r²SCAN, electronic permittivities of main-group and closed-shell compounds were typically 4% too high (65 crystals), and static ones under 20 were 4% off (85, mostly measured at room temperature)."}, "notes": ["The indices and the reflectance, at normal incidence, hold well below the gap and above the vibrations, and the polarisability is by Clausius and Mossotti's relation. A single permittivity is a mean over directions, and the single index and the reflectance follow from the mean electronic permittivity. The principal indices are listed lowest first, and the birefringence is their spread.", "Tensors have x along a and y in the plane of a and b, and a Born tensor is that of the atom at its site's listed position, with a row for each direction of the field. An element's sites are numbered in the structure's order.", "The listed frequencies are harmonic, at Γ and transverse, with each degenerate set given once. Stability away from Γ wasn't calculated.", "The remaining notes are on the crystal's structure and ground state.", "The gap in r²SCAN is typically 20 to 30% too narrow, by our tests."], "caution": "Some of these results are doubtful; see the notes after them.", "values": {"static_permittivity": 6.57, "electronic_permittivity": 2.42, "ionic_permittivity": 4.14, "refractive_index": 1.56, "principal_refractive_indices": [1.543, 1.562, 1.562], "birefringence": 0.02, "reflectance_below_the_gap": 0.047, "electronic_polarisability_Å3_per_formula_unit": 28.7, "static_permittivity_tensor": [[6.68, 0, 0], [0, 6.68, 0], [0, 0, 6.34]], "electronic_permittivity_tensor": [[2.44, 0, 0], [0, 2.44, 0], [0, 0, 2.38]], "born_charges_e": [{"site": "La", "mean": 4.56, "tensor": [[4.62, -0.14, 0], [0.14, 4.62, 0], [0, 0, 4.44]]}, {"site": "Se", "mean": 3.82, "tensor": [[4.12, 0, 0], [0, 3.69, -0.29], [0, -0.79, 3.65]]}, {"site": "O1", "mean": -1.78, "tensor": [[-1.21, 0.7, 0.33], [0.76, -2.83, -0.8], [0.48, -0.96, -1.29]]}, {"site": "O2", "mean": -1.65, "tensor": [[-1.25, 0.52, 0.56], [0.51, -1.7, -0.94], [0.47, -0.92, -2.02]]}], "infrared_active_frequencies_cm-1": [46, 67, 73, 85, 95, 110, 118, 139, 162, 186, 190, 300, 320, 376, 377, 390, 422, 438, 857, 858, 858, 866, 905, 958], "permittivity_that_each_adds": [0.0, 0.03, 0.24, 0.07, 0.06, 0.11, 0.2, 0.18, 0.0, 1.7, 0.78, 0.03, 0.0, 0.03, 0.04, 0.06, 0.03, 0.0, 0.36, 0.02, 0.16, 0.0, 0.0, 0.01], "other_optical_frequencies_cm-1": [7, 10, 55, 55, 58, 58, 61, 69, 70, 92, 99, 130, 156, 162, 163, 183, 192, 192, 210, 313, 318, 321, 322, 323, 326, 383, 391, 402, 406, 406, 425, 440, 857, 860, 864, 864, 867, 905, 905, 915, 970, 971], "highest_polar_longitudinal_frequency_cm-1": 976}, "structure": {"cell": {"a": 10.018, "c": 25.854}, "sites": [["La", "12c", 0, 0, 0.1426], ["Se", "18e", 0.2806, 0, 0.25], ["O", "36f", 0.0338, 0.2161, 0.9065], ["O", "36f", 0.0323, 0.2033, 0.1992]], "relaxed_in": "r²SCAN", "starting_structure": "a guess, made by putting other elements into another crystal's structure, and relaxing or resizing it with learned potentials"}, "ground_state": {"method": "r²SCAN", "program": "dft", "energy_above_hull_meV_per_atom": 31, "magnetic_order": "none"}, "notes_on_the_results": {"notes": ["Of the 4.14 that the ions add to the mean permittivity, 1.70 comes from the vibration at 186 cm⁻¹ (kinetic energy 48% O, 40% La and 12% Se), 0.78 from that at 190 cm⁻¹ (55% O and 35% La) and 0.36 from that at 857 cm⁻¹ (80% O and 20% Se). The lowest vibration that adds 0.1 or more is at 73 cm⁻¹ (39% Se, 37% O and 23% La), and adds 0.24. The polar vibrations' mean frequency, weighted by what each adds and taken over inverse squares, is 156 cm⁻¹.", "The lowest optical vibration's kinetic energy is 97% O, and the highest one's 81% O and 19% Se.", "The lowest frequency is too near zero to tell whether the crystal would distort, since for such a vibration a real one under 20 cm⁻¹ can't be told from an imaginary one.", "The structure's symmetry forbids piezoelectricity.", "The remaining notes are on the crystal's structure and ground state.", "The crystal lies 31 meV per atom above another structure of this formula, one built by analogy with a form of Pr₂S₃O₁₂, in space group C2/c."]}, "run_times": {"this_property": ["r²SCAN DFPT Γ-point phonons, permittivity and Born charges with their ground state (34 atoms, 16 k-points, further k-points of its own for the field's response): 1.8 min on 16 vCPUs (AMD EPYC)."]}}